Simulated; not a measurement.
{"property": "how strain changes a point defect's energies", "host": "diamond", "formula": "C", "defect": "N on a site of C paired with N on a site of C", "symbol": "N_C–N_C", "method": "Plane-wave PAW DFT, in a supercell of 256 sites with one k-point away from Γ, Gaussian smearing of 0.01 eV and no symmetry, at 0 K and without vibrations, dispersion or spin–orbit coupling. Each charge starts from its own lowest site, structure and spin, which a search of many sites, rebonded shapes and random moves had found in r²SCAN and HSE06, without strain and with an older build. HSE06 relaxed the atoms to 0.005 eV/Å without strain, and to 0.01 at each strain of the series. DD-r²SCAN and r²SCAN each moved the atoms again, without strain. Each method has its own lattice and elastic constants, and its cutoff's middle is 510 eV in HSE06, 570 eV in DD-r²SCAN and 570 eV in r²SCAN. DD-r²SCAN is a dielectric-dependent global hybrid on r²SCAN, whose 17.3% of exact exchange is the inverse of r²SCAN's optical permittivity. G₀W₀ gives only the slope of the host's gap, on r²SCAN's orbitals and lattice and among 6×6×6 k-points. Each relaxed cell was searched for lower electronic states, with an open shell's net spin held. A strained one starts from the unstrained structure and magnetic order, so another form may come lower under strain. Dipoles come from the stress less the perfect supercell's, averaged over the defect's own symmetry. Charged formation energies have Kumagai and Oba's correction, with r²SCAN's static permittivity and its slope in the strain. Their dipoles take the band edge's own slope, in place of the program's estimated offset.", "known_error": "Against measurements, and as a share of their mean size, HSE06 missed the volumes of 12 dopants in Si, Ge, GaAs and diamond by 20% on average, the pressure shifts of 16 levels in Si, Ge, GaAs and InP by 19%, and the traceless dipoles of 6 defects in Si and diamond by 26%, with every clear sign right. Most of those levels' shifts are largely the band's own. No other host was checked, and so no oxide or nitride.", "definitions": "Strain and stress are positive in tension. The conventional cell's a lies along x and its b in the plane of x and y, and tensors are listed as xx, yy, zz, yz, xz and xy. The elastic dipole is minus the formation energy's slope in the strain, with the atoms' chemical potentials fixed. The relaxation volume is that energy's slope in the pressure, where 1 Å³ is 6.24 meV/GPa. It's the crystal's change of volume at a fixed number of sites. An atom's listed neighbours are only its nearest, and may leave out bonds that are over about a tenth longer. A charged defect's values depend on where its electrons go, and have the Fermi level tied to the valence band's top unless they name the conduction band. Where a strain splits either edge, dipoles and slopes take its mean, while the series takes the highest valence state and the lowest conduction one. Under biaxial strain the crystal is a film on the named plane with a free face, and under uniaxial stress a bar along the named direction with free sides, both by linear elasticity. Slopes are for the printed orientation under each equivalent plane or direction. The series takes at each sign the one that lowers the energy most, as if the defect could turn. Each charge is oriented and turned by itself, so the difference of two charges' printed slopes needn't be a level's.", "notes": [], "host_crystal": {"space_group": "Fd-3m", "a_b_c_Å": {"HSE06": [3.546, 3.546, 3.546], "DD-r²SCAN": [3.546, 3.546, 3.546], "r²SCAN": [3.56, 3.56, 3.56]}, "volume_per_atom_Å3": {"HSE06": 5.57, "DD-r²SCAN": 5.57, "r²SCAN": 5.64}, "bulk_modulus_GPa": {"HSE06": 470, "DD-r²SCAN": 471, "r²SCAN": 451}, "elastic_constants_in_HSE06_GPa": {"C11": 1138, "C12": 137, "C44": 609}, "band_gap_eV": {"HSE06": 5.33, "DD-r²SCAN": 5.62, "r²SCAN": 4.36}, "gap_under_pressure_meV_per_GPa": {"HSE06": 5.3, "DD-r²SCAN": 5.5, "r²SCAN": 5.2, "G₀W₀": 6.2}, "dipole_to_add_per_unit_charge_for_the_conduction_band_in_HSE06_eV": [2.5, 2.5, 2.5, 0.0, 0.0, 0.0]}, "states": [{"charge": 1, "net_spin_μB": 1, "structure_in_HSE06": {"point_group_within_0.04_Å": "-3m", "in_words": "One N has 3 C at 1.47 Å, and lies 0.23 Å from a site of C, which in the perfect crystal has 4 neighbours at a mean 1.53 Å. A second has the same distances. The largest moments, in μB, are 0.37 on N and 0.37 on N.", "nearest_atoms_Å": ["N -0.58 0.58 -0.58", "N 0.58 -0.58 0.58", "C -0.41 -1.35 1.35", "C -1.35 -0.41 -1.35", "C 0.41 1.35 -1.35", "C 1.35 0.41 1.35", "C -1.35 1.35 0.41", "C 1.35 -1.35 -0.41"]}, "Bader_charges_and_volumes_in_HSE06": "N -0.94 e and 7.1 Å³; N -0.94 e and 7.1 Å³", "elastic_dipole_eV": {"HSE06": [2.5, 2.5, 2.5, -8.3, 8.3, -8.3], "DD-r²SCAN": [2.6, 2.6, 2.6, -8.4, 8.4, -8.4], "r²SCAN": [2.9, 2.9, 2.9, -8.3, 8.3, -8.3]}, "relaxation_volume_Å3": {"HSE06": 0.9, "DD-r²SCAN": 0.9, "r²SCAN": 1.0}, "relaxation_volume_with_the_Fermi_level_at_the_conduction_band_Å3": {"HSE06": 1.7, "DD-r²SCAN": 1.8, "r²SCAN": 1.9}, "slopes_of_the_formation_energy": {"meV_per_%_of_biaxial_strain": {"(0 0 1), (0 1 0), (1 0 0)": {"HSE06": -45, "DD-r²SCAN": -46, "r²SCAN": -52}}, "meV_per_%_of_strain_under_uniaxial_stress": {"[1 1 0], [1 0 -1], [0 1 1]": {"HSE06": 62, "DD-r²SCAN": 62, "r²SCAN": 59}, "[1 -1 0], [1 0 1], [0 1 -1]": {"HSE06": -106, "DD-r²SCAN": -107, "r²SCAN": -110}}}}, {"charge": 0, "net_spin_μB": 0, "structure_in_HSE06": {"point_group_within_0.04_Å": "-3m", "in_words": "One N has 3 C at 1.44 Å, and lies 0.33 Å from a site of C, which in the perfect crystal has 4 neighbours at a mean 1.53 Å. A second has the same distances.", "nearest_atoms_Å": ["N -0.63 0.63 -0.63", "N 0.63 -0.63 0.63", "C -0.38 -1.36 1.36", "C -1.36 -0.38 -1.36", "C 0.38 1.36 -1.36", "C 1.36 0.38 1.36", "C -1.36 1.36 0.38", "C 1.36 -1.36 -0.38"]}, "Bader_charges_and_volumes_in_HSE06": "N -1.12 e and 7.3 Å³; N -1.12 e and 7.3 Å³", "elastic_dipole_eV": {"HSE06": [3.9, 3.9, 3.9, -12.2, 12.2, -12.2], "DD-r²SCAN": [3.9, 3.9, 3.9, -12.4, 12.4, -12.4], "r²SCAN": [4.0, 4.0, 4.0, -12.1, 12.1, -12.1]}, "relaxation_volume_Å3": {"HSE06": 1.3, "DD-r²SCAN": 1.3, "r²SCAN": 1.4}, "slopes_of_the_formation_energy": {"meV_per_%_of_biaxial_strain": {"(0 0 1), (0 1 0), (1 0 0)": {"HSE06": -68, "DD-r²SCAN": -70, "r²SCAN": -71}}, "meV_per_%_of_strain_under_uniaxial_stress": {"[1 1 0], [1 0 -1], [0 1 1]": {"HSE06": 90, "DD-r²SCAN": 91, "r²SCAN": 88}, "[1 -1 0], [1 0 1], [0 1 -1]": {"HSE06": -157, "DD-r²SCAN": -160, "r²SCAN": -158}}}}], "levels": [{"transition": "(+1/0)", "above_the_valence_band_eV": {"HSE06": 1.25, "DD-r²SCAN": 1.42, "r²SCAN": 0.87}, "growth_of_its_distance_from_the_valence_band_meV_per_GPa": {"HSE06": 3, "DD-r²SCAN": 3, "r²SCAN": 2}, "growth_of_its_distance_from_the_conduction_band_meV_per_GPa": {"HSE06": 2, "DD-r²SCAN": 3, "r²SCAN": 3}}], "agreement_of_the_methods": "Each of the defect's volumes and slopes has 3 methods. Of the 9 that aren't close to zero, they agree on every sign, and their range is a median 5% of the largest size.", "series_in_HSE06": {"hydrostatic_pressure": {"volume_change_%": [-1.5, 0.0, 1.5], "pressure_GPa": [7.27, 0.0, -6.85], "band_gap_eV": [5.366, 5.328, 5.291], "charge_+1": {"change_in_formation_energy_meV": [39, 0, -39], "the_same_at_the_conduction_band_meV": [77, 0, -76], "mean_distance_from_N_to_its_3_nearest_C_Å": [1.466, 1.473, 1.48]}, "charge_0": {"change_in_formation_energy_meV": [58, 0, -58], "mean_distance_from_N_to_its_3_nearest_C_Å": [1.432, 1.438, 1.445]}, "(+1/0)_above_the_valence_band_eV": [1.268, 1.248, 1.229]}, "biaxial_strain_on_(0 0 1)_unless_another_is_named": {"strain_%": [-2.0, -1.0, 0.0, 1.0, 2.0], "stress_GPa": [-26.73, -12.88, 0.0, 11.97, 23.08], "volume_change_per_unit_strain": 1.76, "band_gap_eV": [5.069, 5.2, 5.328, 4.952, 4.591], "rise_of_the_valence_top_beyond_its_mean_slope_meV": [146, 69, 0, 130, 254], "what_spin–orbit_coupling_would_add_to_that_rise_meV": [0, 0, 0, -5, -5], "charge_+1": {"change_in_formation_energy_meV": [219, 110, 0, 80, 147], "the_same_at_the_conduction_band_meV": [-40, -18, 0, -296, -590], "mean_distance_from_N_to_its_3_nearest_C_Å": [1.457, 1.465, 1.473, 1.481, 1.49]}, "charge_0": {"change_in_formation_energy_meV": [113, 62, 0, -74, -158], "mean_distance_from_N_to_its_3_nearest_C_Å": [1.424, 1.431, 1.438, 1.446, 1.453]}, "(+1/0)_above_the_valence_band_eV": [1.143, 1.2, 1.248, 1.095, 0.944]}, "uniaxial_stress_along_[1 1 0]_unless_another_is_named": {"strain_%": [-1.0, 0.0, 1.0], "stress_GPa": [-12.67, 0.0, 11.93], "volume_change_per_unit_strain": 0.87, "band_gap_eV": [5.247, 5.328, 5.13], "rise_of_the_valence_top_beyond_its_mean_slope_meV": [52, 0, 63], "what_spin–orbit_coupling_would_add_to_that_rise_meV": [-4, 0, -4], "charge_+1": {"direction": ["[1 1 0]", null, "[1 -1 0]"], "change_in_formation_energy_meV": [-11, 0, -47], "the_same_at_the_conduction_band_meV": [-92, 0, -245], "mean_distance_from_N_to_its_3_nearest_C_Å": [1.467, 1.473, 1.475]}, "charge_0": {"direction": ["[1 1 0]", null, "[1 -1 0]"], "change_in_formation_energy_meV": [-92, 0, -162], "mean_distance_from_N_to_its_3_nearest_C_Å": [1.433, 1.438, 1.441]}, "(+1/0)_above_the_valence_band_eV": [1.168, 1.248, 1.133]}}, "run_times": ["HSE06 relaxation and search for lower states of the perfect supercell, in the DFT code (256 atoms): 982 s on 8 vCPUs (AMD EPYC).", "HSE06 relaxation and search for lower states, in the DFT code, 2 runs (256 atoms): 25 to 30 s each on one H100.", "HSE06 relaxations and searches for lower states under strain of the perfect supercell, in the DFT code, 4 runs (256 atoms): 34 to 77 s each on one H200.", "HSE06 relaxations and searches for lower states under strain, in the DFT code, 2 runs (256 atoms): 149 to 176 s each on one H100.", "DD-r²SCAN relaxation and search for lower states of the perfect supercell, in the DFT code (256 atoms): 31 s on one H200.", "DD-r²SCAN relaxation and search for lower states, in the DFT code, 2 runs (256 atoms): 33 to 39 s each on one H100.", "r²SCAN relaxation and search for lower states of the perfect supercell, in the DFT code (256 atoms): 198 s on 8 vCPUs (AMD EPYC).", "r²SCAN relaxation and search for lower states, in the DFT code, 2 runs (256 atoms): 120 to 207 s each on 8 vCPUs (AMD EPYC)."]}